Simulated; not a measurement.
{"series": "The cleavage of fcc Cu, with Ru on Cu sites, 1 in 4 cells", "what_changes": "the plane", "about": "These values are gathered from the members' own records, and the series may have further members that aren't given here. A pair of members is compared in the methods that have both. The methods disagree on it if two put it in opposite orders, each by more than any stated margin, and it's otherwise too close to tell if one is within that margin. Signs are counted likewise. A percentage is null where the mean size is within the margin. Agreement between methods doesn't show that they're right.", "quantities": [{"quantity": "the change in the relaxed work of separation, in eV for each guest", "methods_and_checks": ["The work of separation is the energy to part the crystal at a cut, per unit area, and so is the sum of the two new faces' energies. The rigid one moves the two sides apart with no atom relaxed, and the traction is its slope with the opening. The relaxed work's change for each guest is the guest's energy on the new face less that in the crystal, which is the segregation energy in Rice and Wang's theory of embrittlement. A negative one weakens the crystal. The number of guests is fixed, as in a fast fracture, and every cell is neutral. r²SCAN relaxed a member in VASP 6.6.1 (a patched build), and any other functional is a single point on its structures, strained to its own lattice but for HSE06 and r²SCAN+rVV10. On the cases calculated so far, the main method missed its check against published measurements, most of them taken from abstracts or at second hand: against solutes' measured enthalpies of segregation to elements' surfaces, the sign was right in 63 of 69. The size was off by 85% (0.33 eV) at the median of 30, and typically 1.7 times the measured one, and the order was right in 87% of the pairs whose measurements differ by over 30%."], "members": [{"member": "(1 1 1)", "note": "From either of two starts, a single point for PBEsol's value kept under half the moments of the state that it repeats, so it may be another magnetic state's.", "r2SCAN": 0.34, "PBEsol": 0.38, "RPBE": 0.42, "r2SCAN+rVV10": 0.37}, {"member": "(1 0 0)", "note": "From either of two starts, a single point for PBEsol's value kept under half the moments of the state that it repeats, so it may be another magnetic state's. From either of two starts, a single point for RPBE's value kept under half the moments of the state that it repeats, so it may be another magnetic state's.", "r2SCAN": 0.5, "PBEsol": 0.69, "RPBE": 0.68, "r2SCAN+rVV10": 0.51}], "agreement": {"margin": 0.03, "all methods": {"on_each_member's_sign": {"agree": 2, "disagree": 0}, "on_each_pair's_order": {"agree": 1, "disagree": 0}}, "PBEsol against r2SCAN": {"on_each_member's_sign": {"agree": 2, "disagree": 0}, "on_each_pair's_order": {"agree": 1, "disagree": 0}, "mean_difference": 0.115, "mean_absolute_difference_as_percent_of_the_mean_size": 27.4, "mean_absolute_difference_in_changes_between_members_as_percent_of_their_mean_size": 93.7}, "RPBE against r2SCAN": {"on_each_member's_sign": {"agree": 2, "disagree": 0}, "on_each_pair's_order": {"agree": 1, "disagree": 0}, "mean_difference": 0.13, "mean_absolute_difference_as_percent_of_the_mean_size": 31.0, "mean_absolute_difference_in_changes_between_members_as_percent_of_their_mean_size": 62.5}, "r2SCAN+rVV10 against r2SCAN": {"on_each_member's_sign": {"agree": 2, "disagree": 0}, "on_each_pair's_order": {"agree": 1, "disagree": 0}, "mean_difference": 0.02, "mean_absolute_difference_as_percent_of_the_mean_size": 4.8, "mean_absolute_difference_in_changes_between_members_as_percent_of_their_mean_size": 12.5}}}, {"quantity": "the change in the peak of the rigid traction, in per cent", "methods_and_checks": ["The work of separation is the energy to part the crystal at a cut, per unit area, and so is the sum of the two new faces' energies. The rigid one moves the two sides apart with no atom relaxed, and the traction is its slope with the opening. The relaxed work's change for each guest is the guest's energy on the new face less that in the crystal, which is the segregation energy in Rice and Wang's theory of embrittlement. A negative one weakens the crystal. The number of guests is fixed, as in a fast fracture, and every cell is neutral. r²SCAN relaxed a member in VASP 6.6.1 (a patched build), and any other functional is a single point on its structures, strained to its own lattice but for HSE06 and r²SCAN+rVV10. On the cases calculated so far, the main method missed its check against published measurements, most of them taken from abstracts or at second hand: against solutes' measured enthalpies of segregation to elements' surfaces, the sign was right in 63 of 69. The size was off by 85% (0.33 eV) at the median of 30, and typically 1.7 times the measured one, and the order was right in 87% of the pairs whose measurements differ by over 30%."], "members": [{"member": "(1 1 1)", "note": "From either of two starts, a single point for PBEsol's value kept under half the moments of the state that it repeats, so it may be another magnetic state's.", "r2SCAN": 11.3, "PBEsol": 11.5, "RPBE": 15.7, "r2SCAN+rVV10": 11.2}, {"member": "(1 0 0)", "note": "From either of two starts, a single point for PBEsol's value kept under half the moments of the state that it repeats, so it may be another magnetic state's. From either of two starts, a single point for RPBE's value kept under half the moments of the state that it repeats, so it may be another magnetic state's.", "r2SCAN": 10.9, "PBEsol": 12.0, "RPBE": 15.6, "r2SCAN+rVV10": 10.4}], "agreement": {"margin": 1.0, "all methods": {"on_each_member's_sign": {"agree": 2, "disagree": 0}, "on_each_pair's_order": {"agree": 0, "disagree": 0, "too_close_to_tell": 1}}, "PBEsol against r2SCAN": {"on_each_member's_sign": {"agree": 2, "disagree": 0}, "on_each_pair's_order": {"agree": 0, "disagree": 0, "too_close_to_tell": 1}, "mean_difference": 0.65, "mean_absolute_difference_as_percent_of_the_mean_size": 5.9, "mean_absolute_difference_in_changes_between_members_as_percent_of_their_mean_size": null}, "RPBE against r2SCAN": {"on_each_member's_sign": {"agree": 2, "disagree": 0}, "on_each_pair's_order": {"agree": 0, "disagree": 0, "too_close_to_tell": 1}, "mean_difference": 4.55, "mean_absolute_difference_as_percent_of_the_mean_size": 41.0, "mean_absolute_difference_in_changes_between_members_as_percent_of_their_mean_size": null}, "r2SCAN+rVV10 against r2SCAN": {"on_each_member's_sign": {"agree": 2, "disagree": 0}, "on_each_pair's_order": {"agree": 0, "disagree": 0, "too_close_to_tell": 1}, "mean_difference": -0.3, "mean_absolute_difference_as_percent_of_the_mean_size": 2.7, "mean_absolute_difference_in_changes_between_members_as_percent_of_their_mean_size": null}}}]}